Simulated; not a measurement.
{"formula": "Al2P4S13", "space_group": "P-1", "property": "Bader charges", "method": {"name": "r²SCAN+rVV10, with Bader's analysis of the density", "program": "our DFT code", "known_error": "In our tests on over 100 crystals, our DFT code's and VASP's mean charges of an element differed by 0.01 e in the median, and by about 0.3 e at most, in perchlorates, where our DFT code's match a calculation with all the electrons."}, "notes": ["Sites are numbered by element in the order of the structure's list, and are given only where an element's atoms differ by 0.05 e or more.", "A Bader charge is not an oxidation state: in a salt it's usually smaller, and in an alloy it also counts how the atoms share the space.", "Our own script averages the atoms' charges, and gives any maximum of the density on a bond between two like atoms of a non-metal or metalloid to those atoms.", "The remaining notes are on the crystal's structure and ground state.", "The gap in r²SCAN+rVV10 is typically 20 to 30% too narrow, by our tests."], "values": {"mean_charges_e": {"Al": 2.36, "P": 1.58, "S": -0.85}, "charges_of_unlike_sites_e": {"S1": -0.94, "S2": -0.9, "S3": -0.53, "S4": -1.01, "S5": -0.95, "S6": -0.92, "S7": -0.93, "S8": -0.53, "S9": -0.93, "S10": -0.54, "S11": -0.91, "S12": -0.94, "S13": -1.0}, "mean_basin_volumes_Å3": {"Al": 4.7, "P": 10.1, "S": 29.5}}, "structure": {"cell": {"a": 9.139, "b": 9.699, "c": 11.618, "alpha": 72.67, "beta": 69.32, "gamma": 69.13}, "sites": [["Al", "2i", 0.0993, 0.0124, 0.108], ["Al", "2i", 0.3987, 0.4882, 0.3917], ["P", "2i", -0.0002, 0.7463, 0.109], ["P", "2i", 0.2627, 0.4284, 0.2231], ["P", "2i", 0.2752, 0.0646, 0.2494], ["P", "2i", 0.3711, 0.7657, 0.4754], ["S", "2i", 0.0222, 0.1743, 0.7432], ["S", "2i", 0.0338, 0.1416, 0.2771], ["S", "2i", 0.0737, 0.5092, 0.1326], ["S", "2i", 0.1578, 0.8466, 0.9592], ["S", "2i", 0.2035, 0.2003, 0.9439], ["S", "2i", 0.1816, 0.3863, 0.41], ["S", "2i", 0.1956, 0.704, 0.4554], ["S", "2i", 0.3494, 0.9983, 0.4166], ["S", "2i", 0.3672, 0.9082, 0.1442], ["S", "2i", 0.3999, 0.2313, 0.1473], ["S", "2i", 0.4149, 0.5558, 0.1675], ["S", "2i", 0.3846, 0.732, 0.6516], ["S", "2i", 0.4131, 0.3709, 0.616]], "relaxed_in": "r²SCAN+rVV10", "starting_structure": "a guess, made by putting other elements into another crystal's structure, and relaxing or resizing it with learned potentials"}, "ground_state": {"method": "r²SCAN+rVV10", "program": "our DFT code", "energy_above_hull_meV_per_atom": 0, "magnetic_order": "none"}, "run_times": {"this_property": ["Our DFT code, r²SCAN+rVV10 single point with Bader charges (38 atoms, 48 k-points): 44 s on 16 vCPUs (AMD EPYC)."]}}